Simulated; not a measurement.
{"formula": "Zr5Ti5Sn6", "space_group": "Amm2", "property": "Bader charges", "method": {"name": "r²SCAN, with Bader's analysis of the density", "program": "our DFT code", "known_error": "In our tests on over 100 crystals, our DFT code's and VASP's mean charges of an element differed by 0.01 e in the median, and by about 0.3 e at most, in perchlorates, where our DFT code's match a calculation with all the electrons."}, "notes": ["Sites are numbered by element in the order of the structure's list, and are given only where an element's atoms differ by 0.05 e or more.", "A Bader charge is not an oxidation state: in a salt it's usually smaller, and in an alloy it also counts how the atoms share the space.", "Our own script averages the atoms' charges, and gives any maximum of the density on a bond between two like atoms of a non-metal or metalloid to those atoms.", "Electrons between the atoms, as in an electride, count as an atom's unless the density has a maximum there.", "The values leave out spin–orbit coupling."], "structure": {"cell": {"a": 5.566, "b": 14.182, "c": 8.366}, "sites": [["Zr", "2a", 0, 0, 0], ["Zr", "4d", 0, 0.1183, 0.3661], ["Zr", "4e", 0.5, 0.1198, 0.1298], ["Ti", "2b", 0.5, 0, 0.5048], ["Ti", "8f", 0.2503, 0.168, 0.7511], ["Sn", "2a", 0, 0, 0.6465], ["Sn", "2b", 0.5, 0, 0.8469], ["Sn", "4d", 0, 0.2013, 0.0485], ["Sn", "4e", 0.5, 0.1956, 0.4518]], "relaxed_in": "r²SCAN", "starting_structure": "a guess, made by putting other elements into another crystal's structure, and relaxing or resizing it with learned potentials"}, "values": {"mean_charges_e": {"Zr": 1.04, "Ti": 1.0, "Sn": -1.69}, "charges_of_unlike_sites_e": {"Zr1": 1.0, "Zr2": 1.03, "Zr3": 1.05, "Ti1": 1.04, "Ti2": 0.99}, "mean_basin_volumes_Å3": {"Zr": 18.8, "Ti": 13.0, "Sn": 28.6}}, "ground_state": {"method": "r²SCAN", "program": "our DFT code", "energy_above_hull_meV_per_atom": 4, "magnetic_order": "none"}, "run_times": {"this_property": ["Our DFT code, r²SCAN single point with Bader charges (16 atoms, 288 k-points): 35 s on 16 vCPUs (AMD EPYC)."]}}